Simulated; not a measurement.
{"material": "Pnma La₂TiO₅(001) on F-43m CdTe(110)", "family": "junctions of semiconductors and insulators", "design": {"substrate": "CdTe", "film": "La2TiO5", "fit": 1}, "method": "One abrupt interface between two stoichiometric slabs in vacuum, at 0 K, with the film strained to the substrate. Indices are on the axes of each space group's standard setting. Each crystal was relaxed beforehand in r²SCAN+rVV10 in VASP. The learned potential PET-MAD ranked its faces and endings, and with D3 chose the arrangement, and but for magnetic metals and some other magnets set the film's thinning and inner displacements and each slab's far face, which DFT holds as they are. r²SCAN+rVV10 in our DFT code (PAW, 480 eV, dipole correction) relaxed up to 6 Å on each side of the interface, and the same atoms of each slab alone, for up to three pairs of endings. The values are those of the pair with the highest work of separation less the cost of its two cuts, which is the potential's less what the bare slabs gain in DFT. Band edges are those of the unstrained bulk crystals in HSE06, plus any spin–orbit shift from r²SCAN in VASP, lined up by the atoms' potentials in each slab's middle, and followed to the interface along any field there.", "check_against_measurements": {"summary": "The valence offsets were compared with published measurements on 103 pairs, whatever face was measured, and the conduction offsets on 40, many of them derived from measured gaps. They were 0.91 and 0.93 eV off (root mean square). Half of the valence offsets were within 0.38 eV, but 19 missed by over 1 eV, and the worst by 3.9 eV. Sorted afterwards, those with a face that is said to be made neutral by a partly filled plane, or with a warning of a field, did no better than predicting no change, and those with a gap of over 6 eV were about 1.2 eV off. The work and the dipole are unchecked. About a fifth of the library was added after this comparison: most of its magnets, ordered alloys and semimetals, every crystal of over 24 atoms, and those with Pr, Nd or a noble gas.", "properties": {"valence offset": {"bar": "missed, with a mean error in a change of 0.92 eV, against a bar of 0.35 and 1.76 for predicting no change", "least_change_taken_as_resolved": "0.95 eV"}, "conduction offset": {"bar": "missed, with a mean error in a change of 0.70 eV, against a bar of 0.35 and 1.42 for predicting no change", "least_change_taken_as_resolved": "0.95 eV"}}}, "known_limit": "Our DFT code often warns that a k-mesh, which is shifted off Γ, lacks the crystal's symmetry. For 107 bulk crystals with that warning, the HSE06 gaps were within 0.1 eV of VASP's. Its effect on the slabs is untested.", "warnings": ["Only those faces of La₂TiO₅ that have small cells were tried, so it may have one of lower energy.", "Nothing tests how far the two crystals would react in time, or whether this interface could be grown. Other faces, endings or oxygen contents can give very different values."], "caution": "Some of these results are doubtful; see the notes after them.", "substrate": {"formula": "CdTe", "space_group": "F-43m", "lattice_lengths_A": [6.527, 6.527, 6.527], "face": "(110)", "cells_in_the_ending": 1, "outer_planes_before_relaxing": "CdTe, CdTe at 2.3 Å", "on_the_relaxed_bare_face": "each element's outermost atom lies at a depth of 0.0 Å for Te and 0.8 Å for Cd", "hse06_gap_eV": 1.29, "r2scan_rvv10_gap_without_spin_orbit_coupling_eV": 1.17, "spin_orbit_coupling_included": true, "bare_ionisation_energy_eV": 5.45, "bare_electron_affinity_eV": 4.16}, "film": {"formula": "La2TiO5", "space_group": "Pnma", "lattice_lengths_A": [10.996, 3.919, 11.378], "face": "(001)", "cells_in_the_ending": 1, "outer_planes_before_relaxing": "O, La at 0.3 Å, TiO₂ at 1.0 Å, O at 1.5 Å", "on_the_relaxed_bare_face": "each element's outermost atom lies at a depth of 0.0 Å for O, 0.4 Å for La and 0.8 Å for Ti", "note": "The lattice lengths are the unstrained crystal's, and the bare levels the strained film's.", "hse06_gap_eV": 5.09, "r2scan_rvv10_gap_without_spin_orbit_coupling_eV": 3.82, "spin_orbit_coupling_included": true, "bare_ionisation_energy_eV": 6.3, "bare_electron_affinity_eV": 1.21}, "fit": "2 cells of La₂TiO₅(001) on 3 of CdTe(110), with [010] along [1-1-2], in 90.4 Å² and 188 atoms; the film is strained by +2.8% and +2.0% in the plane and −2.5% along its normal", "values": {"valence_offset_eV": -2.12, "conduction_offset_eV": 1.68, "work_of_separation_J_per_m2": 0.59, "shortest_distance_across_A": 2.19, "interface_dipole_eV": -1.27, "alignment": "straddling (type I), with the lower conduction edge in CdTe and the higher valence edge in CdTe"}, "standard_errors": {}, "definitions": {"valence_offset_eV": "The film's valence edge less the substrate's.", "conduction_offset_eV": "The film's conduction edge less the substrate's.", "work_of_separation_J_per_m2": "The energy to part the interface into two relaxed slabs, with the film still strained.", "shortest_distance_across_A": "The shortest distance between an atom of the substrate and one of the film.", "interface_dipole_eV": "How far joining raises the film's levels against the substrate's, from where a common vacuum level puts them."}, "search": ["the learned potential PET-MAD, with D3's dispersion, relaxed 96 placings of 3 pairs of endings, and has a work of separation of 0.61 J/m² for this one", "CdTe ends, before relaxing and in one cell of its face, in CdTe, CdTe at 2.3 Å", "La₂TiO₅ ends, before relaxing and in one cell of its face, in O, La at 0.3 Å, TiO₂ at 1.0 Å, O at 1.5 Å"], "other_endings": ["in the same DFT with La₂TiO₅ ending in O, La at 0.5 Å, O at 0.8 Å, TiO at 2.6 Å (the cut goes through a plane of TiO₂, and leaves it partly filled, with O), which ranks 0.20 J/m² behind: valence offset −1.57 eV, conduction offset +2.23 eV, dipole −1.66 eV and work of separation 0.46 J/m², with a bare ionisation energy of 5.37 eV for La₂TiO₅ and O–Cd nearest across (its joined cell's furthest atom, of O, moved 2.11 Å; less sure, for a rearranged joined cell and a rearranged bare slab)", "in the same DFT with La₂TiO₅ ending in La, O at 0.3 Å, TiO₂ at 2.0 Å, O at 2.6 Å, which ranks 0.28 J/m² behind: valence offset −0.42 eV, conduction offset +3.38 eV, dipole −1.46 eV and work of separation 0.25 J/m², with a bare ionisation energy of 4.41 eV for La₂TiO₅ and O–Cd nearest across (its joined cell's furthest atom, of Cd, moved 0.90 Å)"], "bonding": "shortest distance across 2.19 Å (O–Cd, the film's atom first); contacts within 1.17 times their covalent radii and 0.7 Å of both atoms' shortest: O–Cd 3.3 per nm² at 2.19–2.28 Å, Ti–Te 1.1 per nm² at 2.80 Å, La–Te 4.4 per nm² at 3.36–4.03 Å", "structure": {"cell_A": [[4.615, 6.527, 0.0], [-9.23, 6.527, 0.0], [0.0, 0.0, 57.6]], "symbols": "Cd Te Cd Te Cd Te Cd Te Cd Te Cd Te Cd Te Cd Te Cd Te Cd Te Cd Te Cd Te Cd Te Cd Te Cd Te Cd Te Cd Te Cd Te Cd Te Cd Te Cd Te Cd Te Cd Te Cd Te Cd Te Cd Te Cd Te Cd Te Cd Te Cd Te O La O O Ti O La O O La O Ti O O La O O La O O Ti O La O O La O Ti O O La O O La O O Ti O La O O La O Ti O O La O O La O O Ti O La O O La O Ti O O La O O La O O Ti O La O O La O Ti O O La O O La O O Ti O La O O La O Ti O O La O O La O O Ti O La O O La O Ti O O La O O La O O Ti O La O O La O Ti O O La O", "substrate_atoms": 60, "positions_from_the_learned_potential_A": [[-2.31, 10.26, 7.56], [-4.62, 11.57, 6.75], [-4.62, 6.46, 9.17], [-2.31, 8.11, 9.3], [-2.31, 9.79, 11.56], [-4.62, 11.42, 11.56], [-4.62, 13.05, 13.87], [-2.31, 8.16, 13.87], [-2.31, 9.79, 16.18], [-4.62, 11.42, 16.18], [-4.62, 6.53, 18.48], [-2.31, 8.16, 18.48], [-2.31, 9.79, 20.79], [-4.62, 11.42, 20.79], [-4.62, 6.53, 23.1], [-2.31, 8.16, 23.1], [-2.32, 9.71, 25.47], [-4.62, 11.4, 25.49], [-4.63, 6.68, 27.49], [-2.25, 8.2, 27.87], [2.3, 3.73, 7.56], [-0.0, 5.04, 6.75], [-4.62, 12.99, 9.17], [-6.93, 8.11, 9.3], [2.31, 3.26, 11.56], [0.0, 4.9, 11.56], [0.0, 6.53, 13.87], [-6.92, 8.16, 13.87], [2.31, 3.26, 16.18], [0.0, 4.9, 16.18], [0.0, 0.0, 18.48], [-6.92, 8.16, 18.48], [-6.92, 9.79, 20.79], [0.0, 4.9, 20.79], [0.0, 0.0, 23.1], [-6.92, 8.16, 23.1], [-6.89, 9.79, 25.33], [0.1, 4.98, 25.44], [4.21, 6.31, 27.86], [-7.14, 8.07, 27.47], [-2.31, 3.73, 7.56], [-4.62, 5.04, 6.75], [-0.0, 6.46, 9.17], [2.3, 8.11, 9.3], [-2.31, 3.26, 11.56], [-4.62, 4.9, 11.56], [-4.62, 6.53, 13.87], [2.31, 8.16, 13.87], [-2.31, 3.26, 16.18], [-4.62, 4.9, 16.18], [0.0, 6.53, 18.48], [2.31, 8.16, 18.48], [-2.31, 3.26, 20.79], [-4.62, 4.9, 20.79], [0.0, 6.53, 23.1], [2.31, 8.16, 23.1], [-2.24, 3.44, 25.25], [-4.64, 4.87, 25.4], [0.16, 7.05, 27.29], [-2.15, 1.96, 27.68], [0.6, 5.52, 50.85], [2.78, 6.35, 50.58], [-6.36, 10.47, 50.11], [-3.46, 8.28, 50.38], [-2.07, 9.99, 49.95], [-0.84, 8.99, 49.21], [-0.67, 6.4, 49.07], [1.55, 7.27, 48.79], [-3.04, 10.55, 48.57], [-5.42, 9.79, 48.27], [3.82, 5.73, 47.71], [2.46, 6.81, 47.21], [0.83, 5.31, 47.17], [-1.63, 7.08, 46.91], [-1.62, 9.52, 46.54], [-4.04, 8.79, 46.23], [2.06, 6.91, 45.42], [-0.34, 6.17, 45.1], [-0.33, 8.61, 44.7], [-2.79, 10.34, 44.43], [-4.32, 9.0, 44.39], [-5.68, 10.01, 43.85], [3.34, 6.02, 43.46], [1.1, 5.14, 43.3], [-3.51, 8.4, 42.8], [-1.28, 9.28, 42.63], [-1.07, 6.76, 42.24], [0.32, 5.77, 41.71], [1.82, 7.07, 41.67], [-4.94, 11.88, 41.4], [-4.95, 9.44, 41.0], [-2.56, 10.17, 40.68], [0.57, 5.51, 39.87], [2.97, 6.27, 39.55], [-6.26, 10.35, 39.15], [-3.82, 8.6, 38.88], [-2.21, 10.05, 38.84], [-0.9, 8.97, 38.3], [-0.71, 6.42, 37.92], [1.52, 7.3, 37.76], [-3.09, 10.56, 37.25], [-5.32, 9.68, 37.08], [3.72, 5.7, 36.7], [2.39, 6.77, 36.16], [0.8, 5.34, 36.12], [-1.66, 7.08, 35.86], [-1.64, 9.53, 35.45], [-4.05, 8.78, 35.13], [2.07, 6.92, 34.29], [-0.37, 6.19, 34.03], [-0.32, 8.64, 33.7], [-2.78, 10.35, 33.39], [-4.58, 8.98, 33.35], [-5.61, 10.3, 32.6], [3.19, 6.07, 31.9], [0.93, 4.95, 32.1], [-3.68, 8.23, 31.92], [-1.38, 9.31, 31.62], [-1.11, 6.81, 31.58], [0.07, 5.75, 30.75], [1.38, 6.81, 30.21], [-5.04, 11.98, 29.86], [-4.87, 9.43, 30.02], [-2.76, 10.43, 30.25], [-1.71, 2.26, 50.85], [0.48, 3.09, 50.58], [-8.67, 7.21, 50.11], [-5.76, 5.02, 50.38], [-4.38, 6.73, 49.95], [-3.14, 5.72, 49.21], [-2.98, 3.14, 49.07], [-0.76, 4.0, 48.79], [-5.35, 7.29, 48.57], [-7.73, 6.53, 48.27], [1.51, 2.47, 47.71], [0.15, 3.55, 47.21], [-1.48, 2.05, 47.17], [-3.94, 3.82, 46.91], [-3.93, 6.26, 46.54], [-6.35, 5.52, 46.23], [-0.25, 3.65, 45.42], [-2.64, 2.91, 45.1], [-2.64, 5.35, 44.7], [-5.09, 7.08, 44.43], [-6.63, 5.74, 44.39], [-7.99, 6.75, 43.85], [1.03, 2.75, 43.46], [-1.21, 1.87, 43.3], [-5.81, 5.14, 42.8], [-3.58, 6.02, 42.63], [-3.37, 3.49, 42.24], [-1.99, 2.51, 41.71], [-0.48, 3.8, 41.67], [-7.25, 8.62, 41.4], [-7.26, 6.17, 41.0], [-4.87, 6.91, 40.68], [-1.74, 2.25, 39.87], [0.67, 3.01, 39.55], [-8.57, 7.08, 39.15], [-6.13, 5.33, 38.88], [-4.52, 6.79, 38.84], [-3.21, 5.7, 38.3], [-3.02, 3.16, 37.92], [-0.79, 4.03, 37.76], [-5.4, 7.29, 37.25], [-7.63, 6.42, 37.08], [1.41, 2.43, 36.7], [0.08, 3.5, 36.16], [-1.51, 2.08, 36.12], [-3.96, 3.82, 35.86], [-3.95, 6.27, 35.45], [-6.35, 5.52, 35.13], [-0.28, 3.62, 34.35], [-2.68, 2.91, 34.0], [-2.72, 5.35, 33.62], [-5.94, 7.75, 33.58], [-6.87, 5.61, 33.37], [-8.28, 6.51, 32.57], [1.37, 2.5, 32.66], [-1.12, 2.03, 31.7], [-5.62, 5.32, 32.1], [-3.39, 5.89, 31.31], [-3.53, 3.36, 31.19], [-2.04, 2.83, 30.4], [-1.24, 4.44, 30.09], [-6.92, 8.55, 30.74], [-7.11, 6.2, 30.2], [-4.84, 6.64, 29.67]], "relaxed_positions_A": [[-2.31, 10.26, 7.56], [-4.62, 11.57, 6.75], [-4.62, 6.46, 9.17], [-2.31, 8.11, 9.3], [-2.31, 9.79, 11.56], [-4.62, 11.42, 11.56], [-4.62, 13.05, 13.87], [-2.31, 8.16, 13.87], [-2.31, 9.79, 16.18], [-4.62, 11.42, 16.18], [-4.62, 6.53, 18.48], [-2.31, 8.16, 18.48], [-2.31, 9.79, 20.79], [-4.62, 11.42, 20.79], [-4.62, 6.53, 23.1], [-2.31, 8.16, 23.1], [-2.3, 9.68, 25.5], [-4.6, 11.4, 25.48], [-4.62, 6.68, 27.47], [-2.22, 8.15, 27.84], [2.3, 3.73, 7.56], [-0.0, 5.04, 6.75], [-4.62, 12.99, 9.17], [-6.93, 8.11, 9.3], [2.31, 3.26, 11.56], [0.0, 4.9, 11.56], [0.0, 6.53, 13.87], [-6.92, 8.16, 13.87], [2.31, 3.26, 16.18], [0.0, 4.9, 16.18], [0.0, 0.0, 18.48], [-6.92, 8.16, 18.48], [-6.92, 9.79, 20.79], [0.0, 4.9, 20.79], [0.0, 0.0, 23.1], [-6.92, 8.16, 23.1], [-6.92, 9.83, 25.31], [0.12, 5.06, 25.48], [4.2, 6.36, 27.85], [-7.11, 8.09, 27.43], [-2.31, 3.73, 7.56], [-4.62, 5.04, 6.75], [-0.0, 6.46, 9.17], [2.3, 8.11, 9.3], [-2.31, 3.26, 11.56], [-4.62, 4.9, 11.56], [-4.62, 6.53, 13.87], [2.31, 8.16, 13.87], [-2.31, 3.26, 16.18], [-4.62, 4.9, 16.18], [0.0, 6.53, 18.48], [2.31, 8.16, 18.48], [-2.31, 3.26, 20.79], [-4.62, 4.9, 20.79], [0.0, 6.53, 23.1], [2.31, 8.16, 23.1], [-2.19, 3.5, 25.21], [-4.63, 4.85, 25.37], [0.26, 6.91, 27.63], [-2.12, 2.04, 27.66], [0.6, 5.47, 50.84], [2.79, 6.3, 50.56], [-6.36, 10.42, 50.1], [-3.45, 8.23, 50.37], [-2.07, 9.94, 49.94], [-0.83, 8.94, 49.2], [-0.66, 6.35, 49.06], [1.55, 7.22, 48.78], [-3.04, 10.5, 48.55], [-5.41, 9.74, 48.25], [3.82, 5.68, 47.7], [2.47, 6.76, 47.2], [0.84, 5.26, 47.16], [-1.62, 7.03, 46.9], [-1.61, 9.47, 46.52], [-4.04, 8.74, 46.22], [2.06, 6.86, 45.41], [-0.33, 6.12, 45.09], [-0.33, 8.56, 44.68], [-2.78, 10.29, 44.42], [-4.32, 8.95, 44.38], [-5.68, 9.96, 43.84], [3.34, 5.97, 43.45], [1.11, 5.08, 43.29], [-3.5, 8.35, 42.78], [-1.27, 9.23, 42.62], [-1.06, 6.71, 42.22], [0.32, 5.72, 41.69], [1.83, 7.02, 41.65], [-4.94, 11.83, 41.39], [-4.95, 9.39, 40.98], [-2.55, 10.12, 40.66], [0.57, 5.46, 39.86], [2.98, 6.22, 39.54], [-6.26, 10.3, 39.13], [-3.81, 8.55, 38.87], [-2.2, 10.0, 38.83], [-0.89, 8.92, 38.29], [-0.7, 6.37, 37.91], [1.53, 7.24, 37.74], [-3.09, 10.51, 37.24], [-5.32, 9.63, 37.07], [3.72, 5.65, 36.69], [2.39, 6.72, 36.15], [0.8, 5.29, 36.11], [-1.65, 7.03, 35.84], [-1.64, 9.48, 35.44], [-4.04, 8.73, 35.12], [2.07, 6.88, 34.27], [-0.36, 6.14, 34.0], [-0.32, 8.6, 33.69], [-2.83, 10.33, 33.38], [-4.6, 8.95, 33.35], [-5.64, 10.27, 32.61], [3.22, 6.01, 31.92], [0.97, 4.96, 32.06], [-3.71, 8.19, 31.92], [-1.42, 9.28, 31.62], [-1.1, 6.79, 31.55], [-0.03, 5.62, 30.7], [1.12, 6.49, 29.7], [-5.04, 12.02, 29.87], [-4.9, 9.38, 30.01], [-2.82, 10.4, 30.24], [-1.71, 2.21, 50.84], [0.48, 3.04, 50.56], [-8.66, 7.16, 50.1], [-5.76, 4.97, 50.37], [-4.38, 6.68, 49.94], [-3.14, 5.67, 49.2], [-2.97, 3.09, 49.06], [-0.75, 3.95, 48.78], [-5.34, 7.24, 48.55], [-7.72, 6.48, 48.25], [1.51, 2.42, 47.7], [0.16, 3.5, 47.2], [-1.47, 1.99, 47.16], [-3.93, 3.77, 46.9], [-3.92, 6.21, 46.52], [-6.34, 5.47, 46.22], [-0.25, 3.6, 45.41], [-2.64, 2.86, 45.09], [-2.63, 5.3, 44.68], [-5.09, 7.03, 44.42], [-6.63, 5.69, 44.38], [-7.99, 6.7, 43.84], [1.03, 2.7, 43.45], [-1.2, 1.82, 43.29], [-5.81, 5.09, 42.78], [-3.58, 5.97, 42.62], [-3.37, 3.44, 42.22], [-1.99, 2.46, 41.69], [-0.48, 3.75, 41.65], [-7.25, 8.57, 41.39], [-7.25, 6.12, 40.98], [-4.86, 6.86, 40.66], [-1.73, 2.2, 39.86], [0.67, 2.96, 39.54], [-8.57, 7.03, 39.13], [-6.12, 5.28, 38.87], [-4.51, 6.74, 38.83], [-3.2, 5.65, 38.29], [-3.01, 3.11, 37.91], [-0.78, 3.98, 37.74], [-5.4, 7.24, 37.24], [-7.62, 6.37, 37.07], [1.41, 2.38, 36.69], [0.09, 3.45, 36.15], [-1.51, 2.03, 36.11], [-3.96, 3.77, 35.84], [-3.94, 6.22, 35.44], [-6.35, 5.47, 35.12], [-0.27, 3.58, 34.33], [-2.68, 2.86, 34.0], [-2.73, 5.31, 33.59], [-5.97, 7.72, 33.56], [-6.89, 5.58, 33.37], [-8.31, 6.49, 32.57], [1.36, 2.48, 32.65], [-1.2, 1.96, 31.65], [-5.65, 5.28, 32.08], [-3.43, 5.85, 31.31], [-3.61, 3.29, 31.12], [-2.1, 2.81, 30.35], [-1.38, 4.44, 30.08], [-6.96, 8.52, 30.73], [-7.14, 6.16, 30.19], [-4.86, 6.62, 29.67]], "largest_force_eV_per_A": 0.043}, "notes_on_the_results": {"warnings": ["In the slab of La₂TiO₅, the elements' potentials have shifted from the bulk's by amounts that differ by 0.30 eV, and their mean places its edges.", "The joined cell has rearranged, moving an atom of O in La₂TiO₅ by 1.2 Å, and another search could end elsewhere.", "The crystals have begun to react or mix, and the values include that. These atoms have lost at least half of their shortest bonds to their own crystal, and are bonded to the other: 1 O of La₂TiO₅ (from Ti to Cd)."]}, "run_times": ["structure search with the learned potential PET-MAD and D3 (188 atoms): 705 s on 16 vCPUs (AMD EPYC).", "r²SCAN+rVV10 potentials and edges of a bulk crystal in our DFT code, 2 runs (2 to 32 atoms): 4 to 9 s each on 16 vCPUs (AMD EPYC).", "HSE06 band edges of a bulk crystal in our DFT code (2 atoms): 9 s on 16 vCPUs (AMD EPYC).", "HSE06 band edges of a bulk crystal in our DFT code (32 atoms): 17 s on 60 vCPUs (AMD EPYC).", "r²SCAN+rVV10 relaxation of a slab in our DFT code, 8 runs (60 to 188 atoms): 24 to 3,778 s each on 16 vCPUs (AMD EPYC, Intel Xeon).", "r²SCAN+rVV10 single point of a slab in our DFT code, 7 runs (60 to 188 atoms): 40 to 703 s each on 16 vCPUs (AMD EPYC)."]}